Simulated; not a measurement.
{"subject": "Diffusion of Cl in place of Si, with one Si vacancy, along the coincidence interface of tetragonal MoSi2(110) with Ti-terminated TiN(111)", "series": ["Vacancies, alone or with a guest, diffusing along the coincidence interface of tetragonal MoSi2(110) with Ti-terminated TiN(111), in which the moving element changes", "Diffusion of Cl in place of Si, with one Si vacancy, along interfaces of MoSi2 (C11b), in which the liner or cap changes"], "method": "Plane-wave PAW r²SCAN, at a cutoff of 510 eV, with no spin–orbit coupling, zero-point energy, tunnelling or entropy. The periodic cell has 135 sites and one defect, 9.0 Å from its images. Its size is fixed, as are the atoms at its second interface, 13.6 Å away through the MoSi2 and 9.6 Å on the other side. The perfect crystal's cell has 81 sites, and meshes that are about as dense. The perfect crystal's lowest form was also relaxed in r²SCAN in a cell of 432 sites. That changes its lowest energy by -0.29 eV in r²SCAN, -0.27 eV in PBEsol and -0.32 eV in RPBE, and the segregation energies count from there. The perfect crystal's barriers are still the smaller cell's. A learned potential proposed the defect's forms and the hops between them, some of several atoms at once, from 4.5 Å into the MoSi2, where heights are negative, to 1.0 Å beyond the interface. The guest wasn't tried on the sites of the TiN or inside that, where it may lie lower. An optimiser of ours then relaxed on r²SCAN's forces the forms that might be lowest, and the forms and saddles of the lowest routes, aiming at 0.03 eV/Å, on 6 k-points and with a Gaussian smearing of 0.25 eV. Those runs had no spin. It passed by those of the host's hops that the potential, corrected by the case's DFT results, put about 0.3 eV or more under their route's top. For some lesser hop it found only a path that stays under the route's top, and no saddle. Hops in which atoms pass from site to site in a ring round the cell, or that take an antisite about half its width from the rest of the defect, were left out. Each relaxed hop was traced from end to end, in steps that move no atom by more than about 1 Å, so a short one may have no points but its ends and its top. No frequencies were calculated. Each energy is a single point on 35 k-points, with a search for lower electronic states, extrapolated from a smearing of 0.15 eV. There the program solves a few k-points and interpolates to the rest, and the search's trials take a coarser mesh. The other methods are such single points on r²SCAN's deciding structures, on 35 k-points, scaled to their own volume of MoSi2: PBEsol (480 eV, lengths × 0.9978) and RPBE (480 eV, lengths × 1.0101). Lengths, charges and moments are r²SCAN's. A route is a chain of hops that carries Cl on without end, at least partly along the named direction, and its migration barrier is its highest point over that defect's lowest form. A guest and its vacancy or extra atom travel together, within about half the cell's width, so routes on which they part are left out. Of the host's atoms only Si was sent from site to site, so forms and routes with antisites weren't sought, though any that turned up count. They could raise or lower the barrier. Each migration barrier counts from the lowest state in its own cell, so where the interface binds the mover it can have a higher one than the crystal and still carry more.", "known_errors": "In random cases without a gap, a second search, twice as hard and on another potential, changed the easiest direction's value by 0.03 eV on average (2% of the mean value), and by over 0.1 eV in 4 of 32, and the other direction's by 0.02 eV on average (1% of the mean value), and by over 0.1 eV in 3 of 32. In tests, mostly of metals' grain boundaries, a new search in a cell of about twice the area changed the easiest direction's value by 0.15 eV on average (8% of the mean value), and by over 0.1 eV in 7 of 12, and the other direction's by 0.13 eV on average (6% of the mean value), and by over 0.1 eV in 3 of 11. One ordered boundary or interface at 0 K isn't a real one, which is more disordered and has many routes. In MoSi2 and WSi2 a defect's energy can converge slowly with the cell's size. So a weak binding's sign may differ at a lower coverage. ", "lab_check": "This sort missed its lab check, of activation energies along wires' interfaces. Differences between liners or caps were off by 0.39 eV, or 128% of their measured size. Real liners and caps are often amorphous, and ours are crystals.", "clean_interface": {"method": "r²SCAN", "surface_cells_of_wire_and_partner": [4, 9], "angle_between_their_shortest_lattice_vectors_deg": 0.1, "wire_strain_percent": 0, "partner_principal_strains_percent": [0.9, 0.6], "wire_thickness_A": 13.6, "partner_thickness_A": 9.6, "wire_atoms_in_a_full_layer": 12, "wire_atoms_added_at_the_interface": 0, "wires_outer_layers": [{"atoms": 12, "spacing_from_the_partners_first_layer_A": 2.34}], "pairs_across_the_interface": {"Mo-N": {"shortest_A": 3.6}, "Mo-Ti": {"shortest_A": 2.52, "within_3.77_A": {"pairs_per_nm2": 24.0, "mean_A": 3.26}}, "Si-N": {"shortest_A": 3.49}, "Si-Ti": {"shortest_A": 2.47, "within_3.25_A": {"pairs_per_nm2": 19.8, "mean_A": 2.66}}}, "work_of_separation_J_m2": 4.33, "work_of_parting_one_layer_within_the_wire_J_m2": 3.93, "found_by": "learned potentials' searches over translations and the number of the wire's formula units, with the lowest forms relaxed in r²SCAN. The orientation and termination were chosen, and the interface was kept sharp."}, "in_the_perfect_crystal": [{"defect": "Cl in place of Si, with one Si vacancy", "searched": {"PET-MAD": {"starts": 42, "forms": 12, "paths": 19}, "r²SCAN": {"forms": 3, "paths": 2}}, "forms": [{"form": "A", "Cl": {"neighbours_A": {"Mo": [2.43, 2.43, 2.43, 2.43]}, "next_atom_beyond_those_A": 3.02, "Voronoi_volume_A3": 16.5, "from_the_nearest_Si_site_A": 0.59, "Bader_charge_e": -0.71}, "emptiest_Si_site_before_it_was_emptied": {"neighbours_A": {"Si": [2.58, 2.63, 2.63, 2.63, 2.63, 3.2, 3.2, 3.2, 3.2], "Mo": [2.6, 2.6, 2.6, 2.6, 2.62]}, "next_atom_beyond_those_A": 4.11, "Voronoi_volume_A3": 13.4}, "nearest_atom_to_that_site_now_A": 1.98, "Cl_to_that_A": 1.98, "over_the_lowest_form_eV": {"r²SCAN": 0.0}}, {"form": "B", "Cl": {"neighbours_A": {"Mo": [2.41, 2.49, 2.68, 2.69, 3.11], "Si": [2.66, 2.67, 2.84, 2.93, 3.0, 3.0]}, "next_atom_beyond_those_A": 3.44, "Voronoi_volume_A3": 16.1, "from_the_nearest_Si_site_A": 0.42, "Bader_charge_e": -0.68}, "emptiest_Si_site_before_it_was_emptied": {"neighbours_A": {"Si": [2.58, 2.63, 2.63, 2.63, 2.63, 3.2, 3.2, 3.2, 3.2], "Mo": [2.6, 2.6, 2.6, 2.6, 2.62]}, "next_atom_beyond_those_A": 4.11, "Voronoi_volume_A3": 13.4}, "nearest_atom_to_that_site_now_A": 2.21, "Cl_to_that_A": 2.21, "over_the_lowest_form_eV": {"r²SCAN": 0.45}}, {"form": "C", "Cl": {"neighbours_A": {"Mo": [2.54, 2.54, 2.56, 2.56, 2.69], "Si": [2.64, 2.74, 2.74, 2.8, 2.8]}, "next_atom_beyond_those_A": 3.23, "Voronoi_volume_A3": 14.2, "from_the_nearest_Si_site_A": 0.08, "Bader_charge_e": -0.72}, "emptiest_Si_site_before_it_was_emptied": {"neighbours_A": {"Si": [2.58, 2.63, 2.63, 2.63, 2.63, 3.2, 3.2, 3.2, 3.2], "Mo": [2.6, 2.6, 2.6, 2.6, 2.62]}, "next_atom_beyond_those_A": 4.11, "Voronoi_volume_A3": 13.4}, "nearest_atom_to_that_site_now_A": 2.45, "Cl_to_that_A": 3.15, "over_the_lowest_form_eV": {"r²SCAN": 0.92}}], "main_hops": [{"hop": 1, "between_forms": ["B", "B"], "atoms_that_move_A": [["Cl", 1.8]], "Cl_at_the_top": {"neighbours_A": {"Mo": [2.32, 2.32], "Si": [2.71, 2.72, 2.73, 2.73]}, "next_atom_beyond_those_A": 3.25, "Voronoi_volume_A3": 17.3, "Bader_charge_e": -0.69}, "top_over_its_two_ends_eV": {"r²SCAN": [0.76, 0.76]}, "top_over_the_lowest_form_eV": {"r²SCAN": 1.21}}, {"hop": 2, "between_forms": ["B", "C"], "atoms_that_move_A": [["Si", 2.57]], "Si_at_the_top": {"neighbours_A": {"Si": [2.33, 2.4], "Mo": [2.37, 2.44, 2.67], "Cl": [2.88]}, "next_atom_beyond_those_A": 3.09, "Voronoi_volume_A3": 16.4, "Bader_charge_e": 0.0}, "top_over_its_two_ends_eV": {"r²SCAN": [1.07, 0.61]}, "top_over_the_lowest_form_eV": {"r²SCAN": 1.52}}], "lowest_route_in_any_direction": {"hops_in_a_repeat": 10, "repeat_A": 4.53, "highest_hop": 2, "migration_barrier_eV": {"r²SCAN": 1.52, "PBEsol": 1.41, "RPBE": 1.37}}}], "at_the_interface": [{"defect": "Cl in place of Si, with one Si vacancy", "searched": {"PET-MAD": {"starts": 178, "forms": 121, "paths": 162}, "r²SCAN": {"forms": 17, "paths": 8, "further_tops_looked_at": 12}}, "forms": [{"form": "A", "Cl": {"height_A": -0.52, "neighbours_A": {"Ti": [2.37, 2.48, 2.49], "Mo": [2.43, 2.44]}, "next_atom_beyond_those_A": 3.13, "Voronoi_volume_A3": 16.7, "from_the_nearest_Si_site_A": 1.05, "Bader_charge_e": -0.89}, "emptiest_Si_site_before_it_was_emptied": {"height_A": -1.41, "neighbours_A": {"Mo": [2.44, 2.6, 2.64, 2.64], "Si": [2.45, 2.56, 2.56, 2.57, 3.03, 3.03], "Ti": [2.47]}, "next_atom_beyond_those_A": 3.97, "Voronoi_volume_A3": 12.9}, "nearest_atom_to_that_site_now_A": 1.86, "Cl_to_that_A": 1.86, "over_the_lowest_form_eV": {"r²SCAN": 0.0}}, {"form": "B", "Cl": {"height_A": -0.52, "neighbours_A": {"Ti": [2.29, 2.7, 2.71], "Mo": [2.42, 2.53]}, "next_atom_beyond_those_A": 3.11, "Voronoi_volume_A3": 17.8, "from_the_nearest_Si_site_A": 1.07, "Bader_charge_e": -0.84}, "emptiest_Si_site_before_it_was_emptied": {"height_A": -1.07, "neighbours_A": {"Si": [2.57, 2.68, 2.69, 2.69], "Mo": [2.58, 2.58, 2.67, 2.69], "Ti": [2.68, 2.68]}, "next_atom_beyond_those_A": 3.26, "Voronoi_volume_A3": 14.2}, "nearest_atom_to_that_site_now_A": 1.95, "Cl_to_that_A": 1.95, "over_the_lowest_form_eV": {"r²SCAN": 1.28}}, {"form": "C", "Cl": {"height_A": -0.75, "neighbours_A": {"Ti": [2.49, 2.49], "Mo": [2.6, 2.6, 2.71], "Si": [2.75, 2.76, 2.79, 3.03]}, "next_atom_beyond_those_A": 3.13, "Voronoi_volume_A3": 15.2, "from_the_nearest_Si_site_A": 0.35, "Bader_charge_e": -0.83}, "emptiest_Si_site_before_it_was_emptied": {"height_A": -3.41, "neighbours_A": {"Mo": [2.56, 2.6, 2.61, 2.62, 2.62], "Si": [2.6, 2.62, 2.62, 2.63, 2.68, 3.04, 3.21, 3.22, 3.26]}, "next_atom_beyond_those_A": 4.0, "Voronoi_volume_A3": 13.4}, "nearest_atom_to_that_site_now_A": 2.44, "Cl_to_that_A": 3.49, "over_the_lowest_form_eV": {"r²SCAN": 3.16}}], "main_hops": [{"hop": 1, "between_forms": ["one that isn't listed", "C"], "atoms_that_move_A": [["Si", 2.53]], "Si_at_the_top": {"height_A": -3.71, "neighbours_A": {"Mo": [2.38, 2.4], "Si": [2.41, 2.48]}, "next_atom_beyond_those_A": 2.82, "Voronoi_volume_A3": 17.2, "Bader_charge_e": 0.02}, "top_over_the_lowest_form_eV": {"r²SCAN": 3.75}}, {"hop": 2, "between_forms": ["B", "C"], "atoms_that_move_A": [["Si", 2.66], ["Cl", 1.78]], "Cl_at_the_top": {"height_A": -0.6, "neighbours_A": {"Ti": [2.34, 2.55, 2.9], "Mo": [2.53, 2.56], "Si": [2.7, 2.89, 3.02], "N": [3.02]}, "next_atom_beyond_those_A": 3.06, "Voronoi_volume_A3": 15.7, "Bader_charge_e": -0.86}, "top_over_its_two_ends_eV": {"r²SCAN": [2.5, 0.63]}, "top_over_the_lowest_form_eV": {"r²SCAN": 3.79}}], "lowest_route_along_[-111]": {"hops_in_a_repeat": 10, "repeat_A": {"[-111]": 4.54, "the normal to [-111]": 7.84}, "highest_hop": 2, "migration_barrier_eV": {"r²SCAN": 3.79, "PBEsol": 3.52, "RPBE": 3.4}}, "lowest_route_along_the_normal_to_[-111]": {"hops_in_a_repeat": 10, "repeat_A": {"[-111]": 4.54, "the normal to [-111]": 7.84}, "highest_hop": 2, "migration_barrier_eV": {"r²SCAN": 3.79, "PBEsol": 3.52, "RPBE": 3.4}}}], "result": {"in the perfect crystal": {"migration_barrier_eV": {"r²SCAN": 1.52, "PBEsol": 1.41, "RPBE": 1.37}}, "along [-111]": {"migration_barrier_eV": {"r²SCAN": 3.79, "PBEsol": 3.52, "RPBE": 3.4}}, "along the normal to [-111]": {"migration_barrier_eV": {"r²SCAN": 3.79, "PBEsol": 3.52, "RPBE": 3.4}}, "segregation_energy_eV_negative_if_bound": {"r²SCAN": -2.49, "PBEsol": -2.32, "RPBE": -2.24}, "easiest_top_over_the_lowest_state_in_the_perfect_crystal_eV": {"r²SCAN": 1.3, "PBEsol": 1.21, "RPBE": 1.16}, "easiest_direction_less_the_perfect_crystal_eV": {"r²SCAN": 2.27, "PBEsol": 2.11, "RPBE": 2.03}, "agreement": "The methods agree on the sign. In r²SCAN, PBEsol and RPBE the migration barrier is higher along the interface. They span 0.24 eV, or 11% of the largest.", "with_the_segregation_energy_counted": {"about": "That difference plus the segregation energy is the change in the activation energy of the flux that this defect carries, while it's dilute and in equilibrium with the perfect crystal. A strongly bound one soon fills its sites, and then gains less. Another defect may carry more.", "easiest_direction_less_the_perfect_crystal_eV": {"r²SCAN": -0.22, "PBEsol": -0.2, "RPBE": -0.21}, "agreement": "The methods agree on the sign. In r²SCAN, PBEsol and RPBE that flux has a lower activation energy along the interface. They span 0.02 eV, or 9% of the largest."}, "log10_rates": {"about": "The common logarithm of (kT/h) exp(−E/kT), per second, with that migration barrier as E. The prefactor is assumed, and entropies and correlation are left out, so it may be off by a few powers of ten. It's for a defect that is already there.", "at_100_C": {"easiest direction": {"r²SCAN": -38.3, "PBEsol": -34.7, "RPBE": -33.0, "spread": 5.3}, "perfect crystal": {"r²SCAN": -7.6, "PBEsol": -6.2, "RPBE": -5.6, "spread": 2.0}}, "at_400_C": {"easiest direction": {"r²SCAN": -15.2, "PBEsol": -13.2, "RPBE": -12.3, "spread": 2.9}, "perfect crystal": {"r²SCAN": 1.8, "PBEsol": 2.6, "RPBE": 2.9, "spread": 1.1}}}}, "structures": {"of": "Cl in place of Si, with one Si vacancy, at the interface, relaxed in r²SCAN", "cell_A": [[9.0347, 0.0, 0.0], [4.4959, 7.8367, 0.0], [1.122, 0.6498, 23.1592]], "interface_at_z_A": 11.58, "symbols": "Mo Mo Mo Mo N N N N N N N N N Ti Ti Ti Ti Ti Ti Ti Ti Ti Si Si Si Si Si Si Si Si Mo Mo Mo Mo Mo Mo Mo Mo Mo Mo Mo Mo Mo Mo Mo Mo Mo Mo Mo Mo Ti Ti Ti Ti Ti Ti Ti Ti Ti N N N N N N N N N Ti Ti Ti Ti Ti Ti Ti Ti Ti N N N N N N N N N Ti Ti Ti Ti Ti Ti Ti Ti Ti Si Si Si Si Si Si Si Si Si Si Si Si Si Si Si Si Si Si Si Si Si Si Si Si Si Si Si Si Si Si Si Si Si Si Si Si Si Si Cl", "lowest_form_A": [[6.08, 7.78, 22.3], [10.6, 7.78, 22.23], [3.84, 3.87, 22.32], [8.34, 3.87, 22.3], [10.6, 6.02, 18.74], [7.62, 0.83, 18.73], [9.1, 3.43, 18.81], [4.58, 6.04, 18.8], [1.58, 0.82, 18.81], [3.08, 3.43, 18.8], [7.6, 6.05, 18.8], [4.58, 0.82, 18.74], [6.09, 3.43, 18.8], [9.11, 5.2, 19.95], [10.59, 7.78, 19.71], [7.58, 2.53, 19.94], [12.1, 5.19, 19.9], [13.57, 7.78, 19.94], [10.6, 2.55, 20.03], [6.1, 5.18, 20.01], [7.62, 7.78, 19.95], [4.6, 2.54, 19.9], [3.79, 1.31, 22.15], [10.63, 2.57, 22.5], [8.43, 1.29, 22.16], [6.06, 2.59, 22.18], [6.07, 5.16, 22.48], [12.87, 6.44, 22.18], [10.64, 5.1, 22.15], [8.3, 6.46, 22.19], [6.11, 5.16, 1.38], [10.6, 5.16, 1.34], [3.84, 1.23, 1.34], [8.34, 1.23, 1.38], [7.23, 3.17, 3.62], [2.71, 3.17, 3.63], [9.47, 7.09, 3.61], [4.95, 7.09, 3.62], [8.36, 1.2, 5.88], [3.84, 1.19, 5.88], [10.6, 5.11, 5.88], [6.1, 5.11, 5.89], [4.93, 7.03, 8.11], [9.45, 7.04, 8.12], [2.74, 3.15, 8.12], [7.23, 3.14, 8.17], [6.1, 4.96, 10.46], [10.61, 5.2, 10.4], [3.91, 1.14, 10.37], [8.29, 1.12, 10.35], [4.62, 2.62, 12.71], [6.1, 5.21, 12.95], [7.62, 7.78, 12.74], [7.58, 2.61, 12.75], [9.09, 5.17, 12.71], [10.6, 7.83, 12.66], [10.63, 2.69, 12.63], [12.15, 5.18, 12.71], [13.59, 7.79, 12.77], [6.1, 1.72, 13.87], [7.62, 4.32, 13.94], [9.11, 6.93, 13.85], [9.13, 1.73, 13.85], [10.61, 4.35, 13.88], [12.1, 6.93, 13.86], [3.08, 1.73, 13.85], [4.58, 4.32, 13.94], [6.09, 6.98, 13.91], [4.61, 0.84, 15.04], [6.09, 3.43, 15.12], [7.62, 6.08, 15.13], [7.6, 0.84, 15.05], [9.1, 3.45, 15.1], [10.61, 6.08, 15.03], [1.59, 0.85, 15.09], [3.09, 3.46, 15.09], [4.57, 6.08, 15.12], [10.6, 7.8, 16.3], [7.62, 2.58, 16.34], [9.11, 5.17, 16.33], [13.62, 7.82, 16.33], [10.61, 2.58, 16.33], [12.11, 5.17, 16.33], [7.58, 7.81, 16.33], [4.57, 2.58, 16.33], [6.09, 5.19, 16.37], [9.07, 6.91, 17.54], [6.1, 1.71, 17.54], [7.59, 4.31, 17.63], [12.12, 6.91, 17.53], [9.11, 1.69, 17.59], [10.61, 4.31, 17.58], [6.08, 6.92, 17.63], [3.09, 1.69, 17.58], [4.6, 4.31, 17.61], [8.36, 6.46, 1.31], [6.08, 7.76, 1.36], [3.83, 6.46, 1.36], [10.59, 7.76, 1.3], [6.1, 2.54, 1.36], [3.82, 3.84, 1.42], [1.6, 2.55, 1.43], [8.35, 3.85, 1.36], [9.49, 4.49, 3.63], [7.21, 5.78, 3.65], [4.98, 4.49, 3.66], [11.72, 5.78, 3.63], [7.24, 0.56, 3.64], [4.96, 1.86, 3.62], [2.73, 0.56, 3.63], [9.47, 1.86, 3.65], [10.62, 2.51, 5.91], [8.34, 3.8, 5.93], [6.11, 2.52, 5.9], [3.82, 3.8, 5.94], [12.88, 6.42, 5.92], [10.58, 7.71, 5.88], [8.35, 6.42, 5.9], [6.08, 7.71, 5.91], [2.7, 0.54, 8.16], [9.51, 1.82, 8.21], [7.25, 0.54, 8.1], [4.97, 1.83, 8.16], [4.96, 4.44, 8.23], [11.74, 5.74, 8.17], [9.51, 4.41, 8.22], [7.18, 5.77, 8.25], [8.32, 6.4, 10.44], [12.96, 6.41, 10.44], [10.63, 7.68, 10.17], [6.12, 2.43, 10.46], [3.64, 3.71, 10.48], [8.49, 3.7, 10.47], [6.07, 8.75, 11.06]], "top_of_the_easiest_route_A": [[6.08, 7.78, 22.3], [10.6, 7.78, 22.23], [3.84, 3.87, 22.32], [8.34, 3.87, 22.3], [10.6, 6.02, 18.74], [7.62, 0.83, 18.73], [9.1, 3.43, 18.81], [4.58, 6.04, 18.8], [1.58, 0.82, 18.81], [3.08, 3.43, 18.8], [7.6, 6.05, 18.8], [4.58, 0.82, 18.74], [6.09, 3.43, 18.8], [9.11, 5.2, 19.95], [10.59, 7.78, 19.71], [7.58, 2.53, 19.94], [12.1, 5.19, 19.9], [13.57, 7.78, 19.94], [10.6, 2.55, 20.03], [6.1, 5.18, 20.01], [7.62, 7.78, 19.95], [4.6, 2.54, 19.9], [3.79, 1.31, 22.15], [10.63, 2.57, 22.5], [8.43, 1.29, 22.16], [6.06, 2.59, 22.18], [6.07, 5.16, 22.48], [12.87, 6.44, 22.18], [10.64, 5.1, 22.15], [8.3, 6.46, 22.19], [6.14, 5.19, 1.36], [10.63, 5.18, 1.32], [3.87, 1.25, 1.32], [8.37, 1.25, 1.38], [7.28, 3.22, 3.6], [2.77, 3.21, 3.61], [9.52, 7.14, 3.58], [5.01, 7.13, 3.61], [8.43, 1.26, 5.85], [3.94, 1.25, 5.84], [10.65, 5.17, 5.8], [6.18, 5.17, 5.87], [5.15, 7.16, 8.11], [9.53, 7.16, 8.14], [2.8, 3.15, 8.04], [7.33, 3.22, 8.16], [6.35, 5.21, 10.4], [10.75, 5.17, 10.45], [3.94, 1.26, 10.4], [8.44, 1.27, 10.36], [4.54, 2.53, 12.74], [6.01, 5.16, 12.92], [7.54, 7.73, 12.71], [7.57, 2.59, 12.76], [9.02, 5.18, 12.71], [10.5, 7.76, 12.7], [10.54, 2.54, 12.67], [12.0, 5.17, 12.88], [13.59, 7.79, 12.76], [6.05, 1.68, 13.86], [7.54, 4.29, 13.93], [9.03, 6.89, 13.89], [9.07, 1.67, 13.88], [10.53, 4.27, 13.92], [12.06, 6.92, 13.86], [3.03, 1.67, 13.88], [4.52, 4.27, 13.96], [6.04, 6.91, 13.93], [4.56, 0.8, 15.05], [6.04, 3.4, 15.13], [7.57, 6.04, 15.11], [7.56, 0.8, 15.05], [9.07, 3.42, 15.1], [10.55, 6.05, 15.08], [1.55, 0.81, 15.09], [3.04, 3.41, 15.1], [4.52, 6.05, 15.14], [10.56, 7.78, 16.31], [7.59, 2.56, 16.34], [9.07, 5.15, 16.34], [13.6, 7.79, 16.34], [10.58, 2.55, 16.34], [12.08, 5.15, 16.35], [7.55, 7.79, 16.34], [4.55, 2.55, 16.34], [6.06, 5.17, 16.37], [9.06, 6.9, 17.55], [6.09, 1.7, 17.54], [7.58, 4.3, 17.63], [12.11, 6.91, 17.54], [9.09, 1.68, 17.59], [10.6, 4.3, 17.59], [6.07, 6.9, 17.63], [3.08, 1.69, 17.58], [4.58, 4.3, 17.62], [8.38, 6.49, 1.3], [6.11, 7.78, 1.35], [3.86, 6.48, 1.35], [10.62, 7.78, 1.3], [6.13, 2.56, 1.35], [3.84, 3.86, 1.41], [1.63, 2.58, 1.42], [8.38, 3.87, 1.35], [9.54, 4.54, 3.63], [7.27, 5.83, 3.62], [5.03, 4.53, 3.65], [11.78, 5.83, 3.61], [7.28, 0.6, 3.64], [5.02, 1.9, 3.61], [2.79, 0.61, 3.61], [9.52, 1.9, 3.63], [10.71, 2.57, 5.88], [8.43, 3.87, 5.9], [6.18, 2.57, 5.89], [3.88, 3.9, 5.89], [12.93, 6.47, 5.97], [10.67, 7.74, 5.9], [8.44, 6.49, 5.88], [6.16, 7.78, 5.85], [2.83, 0.62, 8.14], [9.57, 1.93, 8.08], [7.35, 0.58, 8.05], [5.04, 1.96, 8.18], [5.03, 4.58, 8.1], [12.58, 6.65, 9.73], [9.71, 4.58, 8.15], [7.36, 5.8, 8.17], [8.5, 6.53, 10.45], [6.08, 7.82, 10.5], [10.64, 7.86, 10.23], [6.24, 2.54, 10.45], [10.74, 2.57, 10.15], [8.51, 3.82, 10.48], [13.06, 4.31, 10.98]]}, "run_times": ["search for forms and paths on the learned potential PET-MAD, 2 runs (134 atoms): 32 to 1,595 s each on 16 vCPUs (AMD EPYC, AMD EPYC 9755).", "r²SCAN relaxations of forms, paths and saddles in the DFT code, 35 runs (80 to 134 atoms): 176 to 2,878 s each on 8 vCPUs (AMD EPYC, AMD EPYC 9755, Intel Xeon, Intel Xeon 6975P-C, Intel Xeon Platinum 8259CL).", "search for forms and paths on the learned potential PET-MAD, 16 runs (80 to 134 atoms): 1 to 308 s each on 8 vCPUs (AMD EPYC, AMD EPYC 9755, Intel Xeon).", "r²SCAN relaxations of forms, paths and saddles in the DFT code, 9 runs (134 atoms): 19 to 56 s each on one H100.", "force constants on the learned potential PET-MAD, from which DFT's optimiser starts, 8 runs (134 atoms): 36 to 60 s each on 8 vCPUs (AMD EPYC 9755).", "r²SCAN single point, with a search for lower electronic states, in the DFT code, 7 runs (134 to 432 atoms): 36 to 69 s each on one H100.", "PBEsol stresses of the perfect crystal, for its lattice, in the DFT code (3 atoms): 20 s on 16 vCPUs (AMD EPYC).", "PBEsol single point, with a search for lower electronic states, in the DFT code, 5 runs (134 to 432 atoms): 23 to 34 s each on one H100.", "RPBE stresses of the perfect crystal, for its lattice, in the DFT code (3 atoms): 19 s on 16 vCPUs (AMD EPYC).", "RPBE single point, with a search for lower electronic states, in the DFT code, 5 runs (134 to 432 atoms): 22 to 40 s each on one H100.", "r²SCAN single point, with a search for lower electronic states, in the DFT code (135 atoms): 41 s on one H200.", "PBEsol single point, with a search for lower electronic states, in the DFT code (135 atoms): 19 s on one H200.", "RPBE single point, with a search for lower electronic states, in the DFT code (135 atoms): 23 s on one H200.", "r²SCAN single point, with a search for lower electronic states, in the DFT code, 8 runs (80 to 81 atoms): 231 to 564 s each on 8 vCPUs (AMD EPYC, AMD EPYC 9755, Intel Xeon 6975P-C).", "PBEsol single point, with a search for lower electronic states, in the DFT code, 5 runs (80 to 81 atoms): 141 to 217 s each on 8 vCPUs (AMD EPYC, AMD EPYC 9755, Intel Xeon).", "RPBE single point, with a search for lower electronic states, in the DFT code, 5 runs (80 to 81 atoms): 136 to 244 s each on 8 vCPUs (AMD EPYC, AMD EPYC 9755).", "r²SCAN relaxation (80 atoms): 69 s on 8 vCPUs (AMD EPYC).", "rev-vdW-DF2 stresses of the perfect crystal, for its lattice, in the DFT code (3 atoms): 36 s on 16 vCPUs (Intel Xeon).", "rev-vdW-DF2 single point, with a search for lower electronic states, in the DFT code, 2 runs (80 to 81 atoms): 119 to 162 s each on 8 vCPUs (AMD EPYC).", "r²SCAN relaxation (431 atoms): 20 s on one H100.", "rev-vdW-DF2 single point, with a search for lower electronic states, in the DFT code, 2 runs (431 to 432 atoms): 26 to 34 s each on one H100."]}